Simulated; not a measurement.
{"material": "P4/nmm WO₃(001) on R-3m SrCN₂(01-12)", "family": "junctions of semiconductors and insulators", "design": {"substrate": "SrCN2", "film": "WO3", "fit": 1}, "method": "One abrupt interface between two stoichiometric slabs in vacuum, at 0 K, with the film strained to the substrate. Indices are on the axes of each space group's standard setting. Each crystal was relaxed beforehand in r²SCAN+rVV10 in VASP. The learned potential PET-MAD ranked its faces and endings, and with D3 chose the arrangement, and but for magnetic metals and some other magnets set the film's thinning and inner displacements and each slab's far face, which DFT holds as they are. r²SCAN+rVV10 in our DFT code (PAW, 480 eV, dipole correction) relaxed up to 6 Å on each side of the interface, and the same atoms of each slab alone, for up to three pairs of endings. The values are those of the pair with the highest work of separation less the cost of its two cuts, which is the potential's less what the bare slabs gain in DFT. Band edges are those of the unstrained bulk crystals in HSE06, plus any spin–orbit shift from r²SCAN in VASP, lined up by the atoms' potentials in each slab's middle, and followed to the interface along any field there.", "check_against_measurements": {"summary": "The valence offsets were compared with published measurements on 103 pairs, whatever face was measured, and the conduction offsets on 40, many of them derived from measured gaps. They were 0.91 and 0.93 eV off (root mean square). Half of the valence offsets were within 0.38 eV, but 19 missed by over 1 eV, and the worst by 3.9 eV. Sorted afterwards, those with a face that is said to be made neutral by a partly filled plane, or with a warning of a field, did no better than predicting no change, and those with a gap of over 6 eV were about 1.2 eV off. The work and the dipole are unchecked. About a fifth of the library was added after this comparison: most of its magnets, ordered alloys and semimetals, every crystal of over 24 atoms, and those with Pr, Nd or a noble gas.", "properties": {"valence offset": {"bar": "missed, with a mean error in a change of 0.92 eV, against a bar of 0.35 and 1.76 for predicting no change", "least_change_taken_as_resolved": "0.95 eV"}, "conduction offset": {"bar": "missed, with a mean error in a change of 0.70 eV, against a bar of 0.35 and 1.42 for predicting no change", "least_change_taken_as_resolved": "0.95 eV"}}}, "known_limit": "Our DFT code often warns that a k-mesh, which is shifted off Γ, lacks the crystal's symmetry. For 107 bulk crystals with that warning, the HSE06 gaps were within 0.1 eV of VASP's. Its effect on the slabs is untested.", "warnings": ["Nothing tests how far the two crystals would react in time, or whether this interface could be grown. Other faces, endings or oxygen contents can give very different values."], "caution": "Some of these results are doubtful; see the notes after them.", "substrate": {"formula": "SrCN2", "space_group": "R-3m", "lattice_lengths_A": [3.952, 3.952, 15.122], "face": "(01-12)", "cells_in_the_ending": 1, "outer_planes_before_relaxing": "N, SrC at 0.5 Å, N at 1.0 Å", "on_the_relaxed_bare_face": "each element's outermost atom lies at a depth of 0.0 Å for N, 0.4 Å for C and 0.4 Å for Sr", "hse06_gap_eV": 4.41, "r2scan_rvv10_gap_without_spin_orbit_coupling_eV": 3.46, "spin_orbit_coupling_included": true, "bare_ionisation_energy_eV": 5.08, "bare_electron_affinity_eV": 0.68}, "film": {"formula": "WO3", "space_group": "P4/nmm", "lattice_lengths_A": [5.302, 5.302, 3.92], "face": "(001)", "cells_in_the_ending": 1, "outer_planes_before_relaxing": "O, WO₄ at 2.0 Å, W at 2.3 Å (the cut goes through a plane of O₂, and leaves it partly filled, with O)", "on_the_relaxed_bare_face": "each element's outermost atom lies at a depth of 0.0 Å for O and 1.7 Å for W", "note": "The lattice lengths are the unstrained crystal's, and the bare levels the strained film's.", "hse06_gap_eV": 1.66, "r2scan_rvv10_gap_without_spin_orbit_coupling_eV": 0.94, "spin_orbit_coupling_included": true, "bare_ionisation_energy_eV": 8.44, "bare_electron_affinity_eV": 6.78}, "fit": "3 cells of WO₃(001) on 4 of SrCN₂(01-12), with [100] along [01-1-1], in 87.5 Å² and 240 atoms; the film is strained by +4.3% and −0.6% in the plane and −2.2% along its normal", "values": {"valence_offset_eV": -1.8, "conduction_offset_eV": -4.55, "work_of_separation_J_per_m2": 0.46, "shortest_distance_across_A": 2.44, "interface_dipole_eV": 1.55, "alignment": "a broken gap (type III), with the lower conduction edge in WO₃ and the higher valence edge in SrCN₂"}, "standard_errors": {"valence_offset_eV": 0.2, "conduction_offset_eV": 0.2, "interface_dipole_eV": 0.2}, "definitions": {"valence_offset_eV": "The film's valence edge less the substrate's.", "conduction_offset_eV": "The film's conduction edge less the substrate's.", "work_of_separation_J_per_m2": "The energy to part the interface into two relaxed slabs, with the film still strained.", "shortest_distance_across_A": "The shortest distance between an atom of the substrate and one of the film.", "interface_dipole_eV": "How far joining raises the film's levels against the substrate's, from where a common vacuum level puts them.", "standard_errors": "Rough allowances for tied endings, a field in a slab, charge in r²SCAN's bands or a semimetal's gap on the k-mesh. They aren't statistical, and leave out the method's own error."}, "search": ["the learned potential PET-MAD, with D3's dispersion, relaxed 32 placings, and has a work of separation of 0.58 J/m² for this one", "SrCN₂ ends, before relaxing and in one cell of its face, in N, SrC at 0.5 Å, N at 1.0 Å", "WO₃ ends, before relaxing and in one cell of its face, in O, WO₄ at 2.0 Å, W at 2.3 Å (the cut goes through a plane of O₂, and leaves it partly filled, with O)"], "other_endings": [], "bonding": "shortest distance across 2.44 Å (O–Sr, the film's atom first); contacts within 1.17 times their covalent radii and 0.7 Å of both atoms' shortest: O–Sr 4.6 per nm² at 2.44–2.79 Å", "structure": {"cell_A": [[0.0, 5.533, 0.0], [-15.809, 0.0, 0.0], [0.0, 0.0, 56.0]], "symbols": "N Sr C N N Sr C N N Sr C N N Sr C N N Sr C N N Sr C N N Sr C N N Sr C N N Sr C N N Sr C N N Sr C N N Sr C N N Sr C N N Sr C N N Sr C N N Sr C N N Sr C N N Sr C N N Sr C N N Sr C N N Sr C N N Sr C N N Sr C N N Sr C N O W O O O O W O O W O O O O W O O W O O O O W O O W O O O O W O O W O O O O W O O W O O O O W O O W O O O O W O O W O O O O W O O W O O O O W O O W O O O O W O O W O O O O W O O W O O O O W O O W O O O O W O O W O O O O W O O W O O O O W O O W O O O O W O O W O O O O W O O W O O O O W O", "substrate_atoms": 96, "positions_from_the_learned_potential_A": [[-7.9, 2.3, 7.41], [-9.88, 3.84, 7.81], [-11.85, 1.14, 7.76], [-11.85, 5.49, 8.15], [-9.88, 3.76, 10.37], [-11.86, 5.4, 10.81], [-9.88, 2.62, 10.85], [-9.88, 1.5, 11.33], [-7.9, 5.19, 13.44], [-9.88, 1.3, 13.95], [-11.86, 4.07, 13.95], [-11.86, 2.94, 14.46], [-9.88, 1.07, 16.56], [-11.86, 2.71, 17.07], [-9.88, 5.48, 17.07], [-9.88, 4.35, 17.57], [-7.91, 2.47, 19.66], [-9.88, 4.18, 20.16], [-11.86, 1.37, 20.21], [-11.87, 0.27, 20.75], [-9.9, 3.83, 22.61], [-11.78, 5.44, 23.43], [-9.9, 2.69, 23.08], [-9.89, 1.56, 23.53], [-3.95, 2.3, 7.41], [-5.93, 3.84, 7.81], [-7.9, 1.14, 7.76], [-7.9, 5.49, 8.15], [-5.93, 3.76, 10.37], [-7.9, 5.4, 10.81], [-5.93, 2.62, 10.85], [-5.93, 1.5, 11.33], [-3.95, 5.19, 13.44], [-5.93, 1.3, 13.95], [-7.9, 4.07, 13.95], [-7.9, 2.94, 14.46], [-5.93, 1.07, 16.56], [-7.9, 2.71, 17.07], [-5.93, 5.48, 17.07], [-5.93, 4.35, 17.57], [-3.95, 2.47, 19.67], [-5.95, 4.12, 20.25], [-7.9, 1.37, 20.21], [-7.89, 0.26, 20.74], [-5.97, 3.88, 22.81], [-7.99, 5.43, 23.44], [-6.03, 2.74, 23.3], [-6.09, 1.61, 23.76], [-15.81, 2.3, 7.41], [-1.97, 3.84, 7.81], [-3.95, 1.14, 7.76], [-3.95, 5.49, 8.15], [-1.98, 3.76, 10.37], [-3.95, 5.4, 10.81], [-1.98, 2.62, 10.85], [-1.98, 1.5, 11.33], [-0.0, 5.19, 13.44], [-1.98, 1.3, 13.95], [-3.95, 4.07, 13.95], [-3.95, 2.94, 14.46], [-1.98, 1.07, 16.56], [-3.95, 2.71, 17.07], [-1.98, 5.48, 17.07], [-1.98, 4.35, 17.57], [-0.0, 2.47, 19.67], [-1.97, 4.11, 20.28], [-3.95, 1.36, 20.18], [-3.95, 0.24, 20.7], [-1.96, 3.96, 22.9], [-3.98, 0.12, 23.34], [-1.97, 2.83, 23.4], [-1.96, 1.69, 23.87], [-11.85, 2.3, 7.41], [-13.83, 3.84, 7.81], [-15.81, 1.14, 7.76], [-15.81, 5.49, 8.15], [-13.83, 3.76, 10.37], [-15.81, 5.4, 10.81], [-13.83, 2.62, 10.85], [-13.83, 1.5, 11.33], [-11.86, 5.19, 13.44], [-13.83, 1.3, 13.95], [0.0, 4.07, 13.95], [-15.81, 2.94, 14.46], [-13.83, 1.07, 16.56], [0.0, 2.71, 17.07], [-13.83, 5.48, 17.07], [-13.83, 4.35, 17.57], [-11.85, 2.47, 19.65], [-13.81, 4.13, 20.24], [-15.81, 1.36, 20.19], [-15.81, 0.25, 20.71], [-13.78, 3.87, 22.78], [-15.75, 0.09, 23.36], [-13.73, 2.74, 23.28], [-13.67, 1.62, 23.76], [-1.87, 1.78, 48.59], [-2.06, 1.78, 46.91], [-3.27, 0.36, 46.75], [-3.27, 3.2, 46.75], [-0.58, 3.2, 46.66], [-0.59, 0.36, 46.65], [-4.67, 4.55, 46.34], [-1.95, 1.8, 44.67], [-4.55, 4.55, 44.61], [-2.07, 1.88, 42.89], [-3.27, 0.41, 42.72], [-3.29, 3.17, 42.74], [-0.64, 3.18, 42.71], [-0.65, 0.41, 42.7], [-4.71, 4.64, 42.54], [-1.95, 1.79, 40.84], [-4.59, 4.56, 40.76], [-2.07, 1.88, 39.06], [-3.27, 0.41, 38.89], [-3.29, 3.17, 38.9], [-0.64, 3.18, 38.88], [-0.65, 0.41, 38.86], [-4.71, 4.64, 38.7], [-1.95, 1.79, 37.0], [-4.59, 4.56, 36.92], [-2.07, 1.88, 35.22], [-3.27, 0.41, 35.05], [-3.29, 3.17, 35.07], [-0.64, 3.18, 35.04], [-0.65, 0.41, 35.03], [-4.71, 4.64, 34.87], [-1.95, 1.79, 33.17], [-4.59, 4.56, 33.09], [-2.07, 1.88, 31.39], [-3.27, 0.41, 31.22], [-3.29, 3.17, 31.23], [-0.64, 3.18, 31.21], [-0.65, 0.41, 31.19], [-4.71, 4.64, 31.03], [-1.91, 1.76, 29.32], [-4.6, 4.57, 29.23], [-2.06, 1.78, 27.59], [-3.26, 0.44, 27.29], [-3.25, 3.12, 27.34], [-0.66, 3.12, 27.21], [-0.67, 0.41, 27.21], [-4.72, 4.54, 27.13], [-4.47, 4.51, 25.43], [-12.41, 1.78, 48.59], [-12.6, 1.78, 46.91], [-13.81, 0.36, 46.75], [-13.81, 3.2, 46.75], [-11.12, 3.2, 46.66], [-11.12, 0.36, 46.65], [-15.21, 4.55, 46.34], [-12.49, 1.8, 44.67], [-15.09, 4.55, 44.61], [-12.61, 1.88, 42.89], [-13.81, 0.41, 42.72], [-13.83, 3.17, 42.74], [-11.18, 3.18, 42.71], [-11.19, 0.41, 42.7], [-15.25, 4.64, 42.54], [-12.49, 1.79, 40.84], [-15.13, 4.56, 40.76], [-12.61, 1.88, 39.06], [-13.81, 0.41, 38.89], [-13.83, 3.17, 38.9], [-11.18, 3.18, 38.88], [-11.19, 0.41, 38.86], [-15.25, 4.64, 38.7], [-12.49, 1.79, 37.0], [-15.13, 4.56, 36.92], [-12.61, 1.88, 35.22], [-13.81, 0.41, 35.05], [-13.83, 3.17, 35.07], [-11.18, 3.18, 35.04], [-11.19, 0.41, 35.03], [-15.25, 4.64, 34.87], [-12.49, 1.79, 33.17], [-15.13, 4.56, 33.09], [-12.61, 1.88, 31.39], [-13.81, 0.41, 31.22], [-13.83, 3.17, 31.23], [-11.18, 3.18, 31.21], [-11.19, 0.41, 31.19], [-15.25, 4.64, 31.03], [-12.39, 1.78, 29.3], [-15.14, 4.56, 29.23], [-12.59, 1.78, 27.58], [-13.79, 0.45, 27.32], [-13.78, 3.13, 27.34], [-11.2, 3.15, 27.09], [-11.22, 0.41, 27.11], [-15.26, 4.53, 27.13], [-15.02, 4.54, 25.42], [-7.14, 1.78, 48.59], [-7.33, 1.78, 46.91], [-8.54, 0.36, 46.75], [-8.54, 3.2, 46.75], [-5.85, 3.2, 46.66], [-5.86, 0.36, 46.65], [-9.94, 4.55, 46.34], [-7.22, 1.8, 44.67], [-9.82, 4.55, 44.61], [-7.34, 1.88, 42.89], [-8.54, 0.41, 42.72], [-8.56, 3.17, 42.74], [-5.91, 3.18, 42.71], [-5.92, 0.41, 42.7], [-9.98, 4.64, 42.54], [-7.22, 1.79, 40.84], [-9.86, 4.56, 40.76], [-7.34, 1.88, 39.06], [-8.54, 0.41, 38.89], [-8.56, 3.17, 38.9], [-5.91, 3.18, 38.88], [-5.92, 0.41, 38.86], [-9.98, 4.64, 38.7], [-7.22, 1.79, 37.0], [-9.86, 4.56, 36.92], [-7.34, 1.88, 35.22], [-8.54, 0.41, 35.05], [-8.56, 3.17, 35.07], [-5.91, 3.18, 35.04], [-5.92, 0.41, 35.03], [-9.98, 4.64, 34.87], [-7.22, 1.79, 33.17], [-9.86, 4.56, 33.09], [-7.34, 1.88, 31.39], [-8.54, 0.41, 31.22], [-8.56, 3.17, 31.23], [-5.91, 3.18, 31.21], [-5.92, 0.41, 31.19], [-9.99, 4.64, 30.97], [-7.23, 1.78, 29.31], [-9.89, 4.57, 29.18], [-7.32, 1.79, 27.58], [-8.52, 0.45, 27.25], [-8.52, 3.14, 27.25], [-5.94, 3.13, 27.23], [-5.94, 0.42, 27.21], [-9.98, 4.54, 27.02], [-9.72, 4.62, 25.31]], "relaxed_positions_A": [[-7.9, 2.3, 7.41], [-9.88, 3.84, 7.81], [-11.85, 1.14, 7.76], [-11.85, 5.49, 8.15], [-9.88, 3.76, 10.37], [-11.86, 5.4, 10.81], [-9.88, 2.62, 10.85], [-9.88, 1.5, 11.33], [-7.9, 5.19, 13.44], [-9.88, 1.3, 13.95], [-11.86, 4.07, 13.95], [-11.86, 2.94, 14.46], [-9.88, 1.07, 16.56], [-11.86, 2.71, 17.07], [-9.88, 5.48, 17.07], [-9.88, 4.35, 17.57], [-7.91, 2.48, 19.67], [-9.88, 4.2, 20.12], [-11.86, 1.37, 20.22], [-11.87, 0.26, 20.75], [-9.87, 3.79, 22.56], [-11.79, 5.4, 23.39], [-9.87, 2.64, 23.02], [-9.88, 1.52, 23.47], [-3.95, 2.3, 7.41], [-5.93, 3.84, 7.81], [-7.9, 1.14, 7.76], [-7.9, 5.49, 8.15], [-5.93, 3.76, 10.37], [-7.9, 5.4, 10.81], [-5.93, 2.62, 10.85], [-5.93, 1.5, 11.33], [-3.95, 5.19, 13.44], [-5.93, 1.3, 13.95], [-7.9, 4.07, 13.95], [-7.9, 2.94, 14.46], [-5.93, 1.07, 16.56], [-7.9, 2.71, 17.07], [-5.93, 5.48, 17.07], [-5.93, 4.35, 17.57], [-3.95, 2.49, 19.67], [-5.94, 4.14, 20.2], [-7.9, 1.38, 20.22], [-7.88, 0.27, 20.76], [-5.95, 3.86, 22.74], [-7.96, 5.4, 23.39], [-6.03, 2.74, 23.25], [-6.11, 1.62, 23.75], [-15.81, 2.3, 7.41], [-1.97, 3.84, 7.81], [-3.95, 1.14, 7.76], [-3.95, 5.49, 8.15], [-1.98, 3.76, 10.37], [-3.95, 5.4, 10.81], [-1.98, 2.62, 10.85], [-1.98, 1.5, 11.33], [0.0, 5.19, 13.44], [-1.98, 1.3, 13.95], [-3.95, 4.07, 13.95], [-3.95, 2.94, 14.46], [-1.98, 1.07, 16.56], [-3.95, 2.71, 17.07], [-1.98, 5.48, 17.07], [-1.98, 4.35, 17.57], [0.0, 2.49, 19.67], [-1.98, 4.11, 20.24], [-3.95, 1.37, 20.18], [-3.94, 0.25, 20.69], [-1.98, 3.97, 22.89], [-3.97, 0.17, 23.29], [-1.97, 2.86, 23.43], [-1.97, 1.75, 23.95], [-11.85, 2.3, 7.41], [-13.83, 3.84, 7.81], [-15.81, 1.14, 7.76], [-15.81, 5.49, 8.15], [-13.83, 3.76, 10.37], [-15.81, 5.4, 10.81], [-13.83, 2.62, 10.85], [-13.83, 1.5, 11.33], [-11.86, 5.19, 13.44], [-13.83, 1.3, 13.95], [0.0, 4.07, 13.95], [-15.81, 2.94, 14.46], [-13.83, 1.07, 16.56], [0.0, 2.71, 17.07], [-13.83, 5.48, 17.07], [-13.83, 4.35, 17.57], [-11.84, 2.48, 19.67], [-13.82, 4.14, 20.19], [-15.81, 1.37, 20.17], [-15.82, 0.24, 20.68], [-13.8, 3.86, 22.74], [-15.78, 0.17, 23.28], [-13.72, 2.73, 23.24], [-13.64, 1.61, 23.73], [-1.9, 1.74, 48.52], [-2.09, 1.74, 46.85], [-3.3, 0.32, 46.69], [-3.3, 3.16, 46.69], [-0.61, 3.16, 46.59], [-0.62, 0.32, 46.59], [-4.7, 4.51, 46.27], [-1.98, 1.76, 44.6], [-4.58, 4.51, 44.54], [-2.1, 1.84, 42.83], [-3.3, 0.37, 42.65], [-3.32, 3.14, 42.67], [-0.67, 3.14, 42.64], [-0.68, 0.37, 42.63], [-4.74, 4.6, 42.47], [-1.98, 1.75, 40.77], [-4.62, 4.53, 40.69], [-2.1, 1.84, 38.99], [-3.3, 0.37, 38.82], [-3.32, 3.14, 38.84], [-0.67, 3.14, 38.81], [-0.68, 0.37, 38.79], [-4.74, 4.6, 38.63], [-1.98, 1.75, 36.93], [-4.62, 4.53, 36.86], [-2.1, 1.84, 35.16], [-3.3, 0.37, 34.98], [-3.32, 3.14, 35.0], [-0.67, 3.14, 34.97], [-0.68, 0.37, 34.96], [-4.74, 4.6, 34.8], [-1.98, 1.75, 33.1], [-4.62, 4.53, 33.02], [-2.1, 1.84, 31.32], [-3.3, 0.37, 31.15], [-3.32, 3.14, 31.17], [-0.67, 3.14, 31.14], [-0.68, 0.37, 31.12], [-4.74, 4.6, 30.94], [-1.98, 1.73, 29.23], [-4.6, 4.53, 29.18], [-1.96, 1.74, 27.49], [-3.27, 0.39, 27.16], [-3.27, 3.1, 27.19], [-0.67, 3.1, 27.21], [-0.67, 0.39, 27.17], [-4.58, 4.5, 27.01], [-4.61, 4.48, 25.3], [-12.44, 1.74, 48.52], [-12.63, 1.74, 46.85], [-13.84, 0.32, 46.69], [-13.84, 3.16, 46.69], [-11.15, 3.16, 46.59], [-11.15, 0.32, 46.59], [-15.24, 4.51, 46.27], [-12.52, 1.76, 44.6], [-15.12, 4.51, 44.54], [-12.64, 1.84, 42.83], [-13.84, 0.37, 42.65], [-13.86, 3.14, 42.67], [-11.21, 3.14, 42.64], [-11.22, 0.37, 42.63], [-15.28, 4.6, 42.47], [-12.52, 1.75, 40.77], [-15.16, 4.53, 40.69], [-12.64, 1.84, 38.99], [-13.84, 0.37, 38.82], [-13.86, 3.14, 38.84], [-11.21, 3.14, 38.81], [-11.22, 0.37, 38.79], [-15.28, 4.6, 38.63], [-12.52, 1.75, 36.93], [-15.16, 4.53, 36.86], [-12.64, 1.84, 35.16], [-13.84, 0.37, 34.98], [-13.86, 3.14, 35.0], [-11.21, 3.14, 34.97], [-11.22, 0.37, 34.96], [-15.28, 4.6, 34.8], [-12.52, 1.75, 33.1], [-15.16, 4.53, 33.02], [-12.64, 1.84, 31.32], [-13.84, 0.37, 31.15], [-13.86, 3.14, 31.17], [-11.21, 3.14, 31.14], [-11.22, 0.37, 31.12], [-15.28, 4.6, 30.94], [-12.48, 1.75, 29.24], [-15.15, 4.53, 29.18], [-12.51, 1.75, 27.5], [-13.8, 0.39, 27.17], [-13.8, 3.1, 27.19], [-11.21, 3.12, 27.13], [-11.22, 0.4, 27.13], [-15.14, 4.5, 27.01], [-15.16, 4.48, 25.3], [-7.17, 1.74, 48.52], [-7.36, 1.74, 46.85], [-8.57, 0.32, 46.69], [-8.57, 3.16, 46.69], [-5.88, 3.16, 46.59], [-5.89, 0.32, 46.59], [-9.97, 4.51, 46.27], [-7.25, 1.76, 44.6], [-9.85, 4.51, 44.54], [-7.37, 1.84, 42.83], [-8.57, 0.37, 42.65], [-8.59, 3.14, 42.67], [-5.94, 3.14, 42.64], [-5.95, 0.37, 42.63], [-10.01, 4.6, 42.47], [-7.25, 1.75, 40.77], [-9.89, 4.53, 40.69], [-7.37, 1.84, 38.99], [-8.57, 0.37, 38.82], [-8.59, 3.14, 38.84], [-5.94, 3.14, 38.81], [-5.95, 0.37, 38.79], [-10.01, 4.6, 38.63], [-7.25, 1.75, 36.93], [-9.89, 4.53, 36.86], [-7.37, 1.84, 35.16], [-8.57, 0.37, 34.98], [-8.59, 3.14, 35.0], [-5.94, 3.14, 34.97], [-5.95, 0.37, 34.96], [-10.01, 4.6, 34.8], [-7.25, 1.75, 33.1], [-9.89, 4.53, 33.02], [-7.37, 1.84, 31.32], [-8.57, 0.37, 31.15], [-8.59, 3.14, 31.17], [-5.94, 3.14, 31.14], [-5.95, 0.37, 31.12], [-10.01, 4.6, 30.92], [-7.28, 1.75, 29.23], [-9.88, 4.53, 29.16], [-7.22, 1.75, 27.5], [-8.53, 0.4, 27.11], [-8.54, 3.11, 27.1], [-5.95, 3.11, 27.21], [-5.94, 0.4, 27.19], [-9.87, 4.51, 26.94], [-9.9, 4.59, 25.23]], "largest_force_eV_per_A": 0.069}, "notes_on_the_results": {"warnings": ["The slab of WO₃ carries a field, by which its levels are put 0.24 eV lower at the interface than in its middle. The values are less sure for that.", "WO₃'s bare levels, and so the dipole, are those of its partly filled plane, and may be far from a real surface's. So may the line-up, where the crystals hardly bond.", "In r²SCAN's narrower gaps the two crystals' bands overlap, so charge that passes between them may make the offsets too small."]}, "run_times": ["structure search with the learned potential PET-MAD and D3 (240 atoms): 1,343 s on 16 vCPUs (AMD EPYC).", "r²SCAN+rVV10 potentials and edges of a bulk crystal in our DFT code, 2 runs (4 to 8 atoms): 8 s each on 16 vCPUs (AMD EPYC, Intel Xeon).", "HSE06 band edges of a bulk crystal in our DFT code, 2 runs (4 to 8 atoms): 5 to 6 s each on 16 vCPUs (AMD EPYC).", "r²SCAN+rVV10 relaxation of a slab in our DFT code, 3 runs (96 to 240 atoms): 107 to 2,987 s each on 16 vCPUs (AMD EPYC).", "r²SCAN+rVV10 single point of a slab in our DFT code, 3 runs (96 to 240 atoms): 54 to 418 s each on 16 vCPUs (AMD EPYC)."]}